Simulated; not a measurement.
{"formula": "PtSiP", "space_group": "Pbca", "property": "Bader charges", "method": {"name": "r²SCAN, with Bader's analysis of the density", "program": "our DFT code", "known_error": "In our tests on over 100 crystals, our DFT code's and VASP's mean charges of an element differed by 0.01 e in the median, and by about 0.3 e at most, in perchlorates, where our DFT code's match a calculation with all the electrons."}, "notes": ["A Bader charge is not an oxidation state: in a salt it's usually smaller, and in an alloy it also counts how the atoms share the space.", "Our own script averages the atoms' charges, and gives any maximum of the density on a bond between two like atoms of a non-metal or metalloid to those atoms.", "The values leave out spin–orbit coupling."], "caution": "The crystal's structure or ground state is in some doubt; see the notes after the results.", "structure": {"cell": {"a": 5.968, "b": 5.974, "c": 10.747}, "sites": [["Pt", "8c", 0.0041, 0.1173, 0.1173], ["Si", "8c", 0.1308, 0.2421, 0.4183], ["P", "8c", 0.1142, 0.5017, 0.1722]], "relaxed_in": "r²SCAN", "starting_structure": "a guess, made by putting other elements into another crystal's structure, and relaxing or resizing it with learned potentials"}, "values": {"mean_charges_e": {"Pt": -1.0, "Si": 1.5, "P": -0.5}, "mean_basin_volumes_Å3": {"Pt": 20.1, "Si": 10.1, "P": 17.6}}, "ground_state": {"method": "r²SCAN", "program": "our DFT code", "energy_above_hull_meV_per_atom": 35, "magnetic_order": "none"}, "notes_on_the_results": {"notes": ["The remaining notes are on the crystal's structure and ground state.", "In r²SCAN, a gap as narrow as this crystal's is often half the real one, or less."]}, "run_times": {"this_property": ["Our DFT code, r²SCAN single point with Bader charges (24 atoms, 100 k-points): 2.1 min on 4 vCPUs (Intel Xeon)."]}}